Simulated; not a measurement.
{"formula": "NaRa4Bi3O12", "space_group": "Im-3m", "property": "Bader charges", "method": {"name": "r²SCAN, with Bader's analysis of the density", "program": "our DFT code", "known_error": "In our tests on over 100 crystals, our DFT code's and VASP's mean charges of an element differed by 0.01 e in the median, and by about 0.3 e at most, in perchlorates, where our DFT code's match a calculation with all the electrons."}, "notes": ["Sites are numbered by element in the order of the structure's list, and are given only where an element's atoms differ by 0.05 e or more.", "A Bader charge is not an oxidation state: in a salt it's usually smaller, and in an alloy it also counts how the atoms share the space.", "Our own script averages the atoms' charges, and gives any maximum of the density on a bond between two like atoms of a non-metal or metalloid to those atoms.", "The values leave out spin–orbit coupling.", "The remaining notes are on the crystal's structure and ground state.", "Nearly all the compounds of Ra from which the hull is built are copies of like elements' compounds, so a missing competing phase is likelier than usual."], "values": {"mean_charges_e": {"Na": 0.89, "Ra": 1.64, "Bi": 2.55, "O": -1.26}, "charges_of_unlike_sites_e": {"O1": -1.31, "O2": -1.2}, "mean_basin_volumes_Å3": {"Na": 7.6, "Ra": 26.4, "Bi": 12.3, "O": 14.6}}, "structure": {"cell": {"a": 8.665}, "sites": [["Na", "2a", 0, 0, 0], ["Ra", "8c", 0.25, 0.25, 0.25], ["Bi", "6b", 0, 0.5, 0.5], ["O", "12d", 0.25, 0, 0.5], ["O", "12e", 0.2684, 0, 0]], "relaxed_in": "r²SCAN", "starting_structure": "a guess, made by putting other elements into another crystal's structure, with its cell estimated from like compounds, by learned potentials and a fit to DFT's volumes"}, "ground_state": {"method": "r²SCAN", "program": "our DFT code", "energy_above_hull_meV_per_atom": 0, "magnetic_order": "none"}, "notes_on_the_results": {"notes": ["The remaining notes are on the crystal's structure and ground state.", "At its size, the gap in r²SCAN is typically 20 to 40% too narrow, by our tests, and can be under half the real one."]}, "run_times": {"this_property": ["Our DFT code, r²SCAN single point with Bader charges (20 atoms, 5×5×5 k-mesh): 21 s on 4 vCPUs (Intel Xeon)."]}}